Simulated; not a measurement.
{"formula": "VPd5Cu2", "space_group": "I4/mmm", "property": "magnetic ground state among collinear orders", "method": {"name": "r²SCAN", "program": "dft", "known_error": "On metals of V to Ni other than oxides and halides in our tests, it told rightly whether a magnet has a net moment or is an antiferromagnet in 82 of 96, made strong magnets' net moments 14% too large on average, and gave moments to 13 of 22 that have no magnetic order. Its competing phases and elements may have used any of our builds. Put on one zero, their energies agreed within 0.13 meV per atom in nine of ten, but about one magnetic run in fifty ended in another state."}, "notes": ["The moments are spins alone, and a site's is that within a sphere whose radius is about 0.4 of its atom's shortest bond.", "Plain r²SCAN's moments in the antiferromagnetic metals that we tested were about right where the measured ones are large, but 1 to 2 μB too high where those are about 2 μB or less. Plain r²SCAN also gives moments, small or large, to many metals that have no magnetic order."], "caution": "Some of these results are doubtful; see the notes after them.", "values": {"magnetic_order": "antiferromagnetic", "kind_of_order_is_decided_in_this_method": true, "net_moment_μB_per_formula_unit": 0.0, "site_moments_μB": {"V": [1.72, -1.72]}, "list_of_orders": [{"order": "the ground state's order (spins opposed in all of the V–V pairs at 3.93 Å and half at 7.73 Å)", "energy_meV_per_magnetic_atom": -39}, {"order": "parallel spins", "energy_meV_per_magnetic_atom": 0}, {"order": "spins opposed in none of the V–V pairs at 3.93 Å and all at 7.73 Å", "energy_meV_per_magnetic_atom": 10.4}, {"order": "spins opposed in half of the V–V pairs at 3.93 Å and half at 7.73 Å", "energy_meV_per_magnetic_atom": 16.4}]}, "structure": {"cell": {"a": 3.925, "c": 14.435}, "sites": [["V", "2a", 0, 0, 0], ["Pd", "2b", 0, 0, 0.5], ["Pd", "8g", 0, 0.5, 0.1303], ["Cu", "4e", 0, 0, 0.2505]], "relaxed_in": "r²SCAN", "starting_structure": "a guess, made by putting other elements into a known structure and scaling its cell"}, "ground_state": {"method": "r²SCAN", "program": "dft", "energy_above_hull_meV_per_atom": 0}, "notes_on_the_results": {"notes": ["By their coarse meshes of k-points, the list's energies can be several meV off.", "Spins are opposed in all of the V–V pairs at 3.93 Å and in none at 5.55 Å. The spins form alternating (110) layers, 2.8 Å apart.", "This is the lowest state found from five collinear starts. The list's distances and energies, per V, are from rougher runs with fewer k-points, on the structure relaxed from parallel spins. With the full k-points, and relaxed only where that promised a gain, this state lies 39 meV per V below parallel spins. Relaxing this order promised next to no gain, so its structure is the one to which the parallel start relaxed. The list leaves out the state without moments, which lies at +149."]}}